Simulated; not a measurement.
{"material": "P6₃mc ZnO(10-10) on Pbca HfO₂(001)", "family": "junctions of semiconductors and insulators", "design": {"substrate": "HfO2 Pbca", "film": "ZnO", "fit": 1}, "method": "One abrupt interface between two stoichiometric slabs in vacuum, at 0 K, with the film strained to the substrate. Indices are on the axes of each space group's standard setting. Each crystal was relaxed beforehand in r²SCAN+rVV10 in VASP. The learned potential PET-MAD ranked its faces and endings, and with D3 chose the arrangement, and but for magnetic metals and some other magnets set the film's thinning and inner displacements and each slab's far face, which DFT holds as they are. r²SCAN+rVV10 in our DFT code (PAW, 480 eV, dipole correction) relaxed up to 6 Å on each side of the interface, and the same atoms of each slab alone, for up to three pairs of endings. The values are those of the pair with the highest work of separation less the cost of its two cuts, which is the potential's less what the bare slabs gain in DFT. Band edges are those of the unstrained bulk crystals in HSE06, plus any spin–orbit shift from r²SCAN in VASP, lined up by the atoms' potentials in each slab's middle, and followed to the interface along any field there.", "check_against_measurements": {"summary": "The valence offsets were compared with published measurements on 103 pairs, whatever face was measured, and the conduction offsets on 40, many of them derived from measured gaps. They were 0.91 and 0.93 eV off (root mean square). Half of the valence offsets were within 0.38 eV, but 19 missed by over 1 eV, and the worst by 3.9 eV. Sorted afterwards, those with a face that is said to be made neutral by a partly filled plane, or with a warning of a field, did no better than predicting no change, and those with a gap of over 6 eV were about 1.2 eV off. The work and the dipole are unchecked. About a fifth of the library was added after this comparison: most of its magnets, ordered alloys and semimetals, every crystal of over 24 atoms, and those with Pr, Nd or a noble gas.", "properties": {"valence offset": {"bar": "missed, with a mean error in a change of 0.92 eV, against a bar of 0.35 and 1.76 for predicting no change", "least_change_taken_as_resolved": "0.95 eV"}, "conduction offset": {"bar": "missed, with a mean error in a change of 0.70 eV, against a bar of 0.35 and 1.42 for predicting no change", "least_change_taken_as_resolved": "0.95 eV"}}}, "warnings": ["Nothing tests how far the two crystals would react in time, or whether this interface could be grown. Other faces, endings or oxygen contents can give very different values."], "caution": "Some of these results are doubtful; see the notes after them.", "substrate": {"formula": "HfO2", "space_group": "Pbca", "lattice_lengths_A": [5.037, 9.968, 5.214], "face": "(001)", "cells_in_the_ending": 1, "outer_planes_before_relaxing": "O₂, O₂ at 0.6 Å, Hf₂ at 1.1 Å, Hf₂ at 1.4 Å (the cut goes through a plane of O₄, and leaves it partly filled, with O₂)", "on_the_relaxed_bare_face": "each element's outermost atom lies at a depth of 0.0 Å for O and 1.0 Å for Hf", "hse06_gap_eV": 6.01, "r2scan_rvv10_gap_without_spin_orbit_coupling_eV": 4.88, "spin_orbit_coupling_included": true, "bare_ionisation_energy_eV": 9.21, "bare_electron_affinity_eV": 3.2}, "film": {"formula": "ZnO", "space_group": "P6_3mc", "lattice_lengths_A": [3.232, 3.232, 5.202], "face": "(10-10)", "cells_in_the_ending": 1, "outer_planes_before_relaxing": "ZnO, ZnO at 0.9 Å, ZnO at 2.8 Å", "on_the_relaxed_bare_face": "each element's outermost atom lies at a depth of 0.0 Å for O and 0.3 Å for Zn", "note": "The lattice lengths are the unstrained crystal's, and the bare levels the strained film's.", "hse06_gap_eV": 2.52, "r2scan_rvv10_gap_without_spin_orbit_coupling_eV": 1.19, "spin_orbit_coupling_included": true, "bare_ionisation_energy_eV": 6.98, "bare_electron_affinity_eV": 4.46}, "fit": "3 cells of ZnO(10-10) on 1 of HfO₂(001), with [0001] along [100], in 50.2 Å² and 180 atoms; the film is strained by +2.8% and −3.2% in the plane and +0.0% along its normal", "values": {"valence_offset_eV": 1.71, "conduction_offset_eV": -1.78, "work_of_separation_J_per_m2": 1.57, "shortest_distance_across_A": 1.94, "interface_dipole_eV": -0.52, "alignment": "straddling (type I), with the lower conduction edge in ZnO and the higher valence edge in ZnO"}, "standard_errors": {}, "definitions": {"valence_offset_eV": "The film's valence edge less the substrate's.", "conduction_offset_eV": "The film's conduction edge less the substrate's.", "work_of_separation_J_per_m2": "The energy to part the interface into two relaxed slabs, with the film still strained.", "shortest_distance_across_A": "The shortest distance between an atom of the substrate and one of the film.", "interface_dipole_eV": "How far joining raises the film's levels against the substrate's, from where a common vacuum level puts them."}, "search": ["the learned potential PET-MAD, with D3's dispersion, relaxed 32 placings, and has a work of separation of 1.54 J/m² for this one", "HfO₂ ends, before relaxing and in one cell of its face, in O₂, O₂ at 0.6 Å, Hf₂ at 1.1 Å, Hf₂ at 1.4 Å (the cut goes through a plane of O₄, and leaves it partly filled, with O₂)", "ZnO ends, before relaxing and in one cell of its face, in ZnO, ZnO at 0.9 Å, ZnO at 2.8 Å"], "other_endings": [], "bonding": "shortest distance across 1.94 Å (Zn–O, the film's atom first); contacts within 1.17 times their covalent radii and 0.7 Å of both atoms' shortest: Zn–O 6.0 per nm² at 1.94–2.11 Å, O–Hf 4.0 per nm² at 2.12–2.18 Å", "structure": {"cell_A": [[5.037, 0.0, 0.0], [0.0, 9.968, 0.0], [0.0, 0.0, 53.76]], "symbols": "O O O O Hf Hf Hf Hf O O O O O O O O Hf Hf Hf Hf O O O O O O O O Hf Hf Hf Hf O O O O O O O O Hf Hf Hf Hf O O O O O O O O Hf Hf Hf Hf O O O O O O O O Hf Hf Hf Hf O O O O O O O O Hf Hf Hf Hf O O O O Zn O Zn O Zn O Zn O Zn O Zn O Zn O Zn O Zn O Zn O Zn O Zn O Zn O Zn O Zn O Zn O Zn O Zn O Zn O Zn O Zn O Zn O Zn O Zn O Zn O Zn O Zn O Zn O Zn O Zn O Zn O Zn O Zn O Zn O Zn O Zn O Zn O Zn O Zn O Zn O Zn O Zn O Zn O Zn O Zn O Zn O Zn O Zn O", "substrate_atoms": 84, "positions_from_the_learned_potential_A": [[2.62, 4.96, 7.04], [4.93, 9.94, 7.04], [2.21, 7.79, 7.3], [0.31, 2.81, 7.3], [3.79, 3.78, 8.07], [3.77, 8.76, 8.07], [1.55, 6.2, 8.24], [0.97, 1.21, 8.24], [2.9, 2.09, 8.65], [4.66, 7.07, 8.65], [2.6, 4.78, 9.55], [4.96, 9.77, 9.55], [0.09, 4.8, 9.37], [2.43, 9.78, 9.37], [0.43, 2.19, 10.01], [2.1, 7.17, 10.0], [3.87, 6.12, 10.52], [3.69, 1.14, 10.52], [1.3, 3.84, 10.9], [1.22, 8.82, 10.9], [4.45, 7.86, 11.4], [3.11, 2.87, 11.4], [0.05, 5.19, 11.95], [2.47, 0.21, 11.95], [2.57, 5.25, 12.12], [4.99, 0.27, 12.12], [1.86, 7.89, 12.7], [0.66, 2.9, 12.7], [3.81, 3.84, 13.16], [3.75, 8.82, 13.16], [1.23, 6.13, 13.53], [1.29, 1.15, 13.53], [3.18, 2.08, 13.99], [4.37, 7.07, 13.99], [2.51, 4.75, 14.58], [0.01, 9.73, 14.58], [5.02, 4.75, 14.71], [2.53, 9.73, 14.71], [0.66, 2.08, 15.3], [1.86, 7.07, 15.3], [3.75, 6.13, 15.77], [3.81, 1.15, 15.77], [1.29, 3.84, 16.13], [1.23, 8.82, 16.13], [4.37, 7.89, 16.59], [3.18, 2.9, 16.59], [0.01, 5.22, 17.19], [2.51, 0.23, 17.19], [2.53, 5.22, 17.31], [5.02, 0.23, 17.31], [1.86, 7.89, 17.91], [0.66, 2.9, 17.91], [3.81, 3.84, 18.37], [3.75, 8.82, 18.37], [1.23, 6.13, 18.74], [1.29, 1.15, 18.74], [3.18, 2.08, 19.2], [4.37, 7.07, 19.2], [2.47, 4.73, 19.79], [0.05, 9.71, 19.79], [5.0, 4.77, 19.97], [2.56, 9.76, 19.96], [0.61, 2.11, 20.51], [1.91, 7.1, 20.52], [3.73, 6.1, 21.0], [3.83, 1.15, 21.0], [1.21, 3.86, 21.4], [1.28, 8.85, 21.34], [4.49, 7.82, 21.79], [3.03, 2.85, 21.78], [5.02, 5.21, 22.57], [2.53, 0.23, 22.55], [2.45, 5.23, 22.42], [0.06, 0.2, 22.4], [1.94, 7.91, 23.27], [0.48, 2.84, 23.24], [3.64, 3.77, 23.51], [3.88, 8.76, 23.49], [1.31, 6.22, 24.1], [1.24, 1.14, 24.05], [2.86, 2.27, 24.52], [4.51, 7.15, 24.52], [2.84, 5.03, 24.83], [4.56, 0.14, 24.77], [0.71, 3.67, 46.43], [3.92, 3.67, 46.72], [3.4, 5.33, 45.94], [1.43, 5.33, 45.83], [0.87, 5.33, 43.91], [3.94, 5.33, 43.96], [3.42, 3.66, 43.08], [1.43, 3.67, 43.06], [0.88, 3.66, 41.18], [3.94, 3.66, 41.17], [3.4, 5.32, 40.26], [1.42, 5.33, 40.27], [0.88, 5.32, 38.38], [3.94, 5.33, 38.37], [3.4, 3.66, 37.46], [1.42, 3.67, 37.47], [0.88, 3.66, 35.58], [3.94, 3.66, 35.57], [3.4, 5.32, 34.67], [1.42, 5.33, 34.67], [0.88, 5.32, 32.78], [3.94, 5.33, 32.77], [3.4, 3.66, 31.87], [1.42, 3.67, 31.88], [0.89, 3.66, 29.97], [3.95, 3.67, 30.01], [3.4, 1.99, 29.15], [1.42, 1.97, 29.12], [0.87, 5.33, 27.26], [3.95, 5.33, 27.32], [3.13, 3.7, 26.45], [1.19, 3.66, 26.42], [0.71, 6.99, 46.43], [3.92, 6.99, 46.72], [3.4, 8.65, 45.94], [1.43, 8.65, 45.83], [0.87, 8.65, 43.91], [3.94, 8.65, 43.96], [3.42, 6.99, 43.08], [1.43, 6.99, 43.06], [0.88, 6.99, 41.18], [3.94, 6.99, 41.17], [3.4, 8.65, 40.26], [1.42, 8.65, 40.27], [0.88, 8.65, 38.38], [3.94, 8.65, 38.37], [3.4, 6.98, 37.46], [1.42, 6.99, 37.47], [0.88, 6.99, 35.58], [3.94, 6.99, 35.57], [3.4, 8.65, 34.67], [1.42, 8.65, 34.67], [0.88, 8.65, 32.78], [3.94, 8.65, 32.77], [3.4, 6.98, 31.87], [1.42, 6.99, 31.88], [0.9, 7.05, 29.96], [3.96, 7.03, 30.01], [3.41, 5.35, 29.17], [1.44, 5.36, 29.14], [0.95, 8.66, 26.94], [4.01, 8.62, 27.16], [3.54, 6.89, 26.26], [1.54, 6.93, 26.12], [0.71, 0.35, 46.43], [3.92, 0.35, 46.72], [3.4, 2.01, 45.94], [1.43, 2.01, 45.83], [0.87, 2.01, 43.91], [3.94, 2.0, 43.96], [3.42, 0.34, 43.08], [1.43, 0.34, 43.06], [0.88, 0.34, 41.18], [3.94, 0.34, 41.17], [3.4, 2.0, 40.26], [1.42, 2.0, 40.27], [0.88, 2.0, 38.38], [3.94, 2.0, 38.37], [3.4, 0.34, 37.46], [1.42, 0.34, 37.47], [0.88, 0.34, 35.58], [3.94, 0.34, 35.57], [3.4, 2.0, 34.67], [1.42, 2.0, 34.67], [0.88, 2.0, 32.78], [3.94, 2.0, 32.77], [3.4, 0.34, 31.87], [1.42, 0.34, 31.88], [0.89, 0.28, 29.96], [3.95, 0.31, 29.99], [3.42, 8.64, 29.02], [1.44, 8.65, 28.93], [0.86, 1.99, 27.23], [3.92, 2.07, 27.28], [3.52, 0.42, 26.38], [1.59, 0.43, 26.1]], "relaxed_positions_A": [[2.62, 4.96, 7.04], [4.93, 9.94, 7.04], [2.21, 7.79, 7.3], [0.31, 2.81, 7.3], [3.79, 3.78, 8.07], [3.77, 8.76, 8.07], [1.55, 6.2, 8.24], [0.97, 1.21, 8.24], [2.9, 2.09, 8.65], [4.66, 7.07, 8.65], [2.6, 4.78, 9.55], [4.96, 9.77, 9.55], [0.09, 4.8, 9.37], [2.43, 9.78, 9.37], [0.43, 2.19, 10.01], [2.1, 7.17, 10.0], [3.87, 6.12, 10.52], [3.69, 1.14, 10.52], [1.3, 3.84, 10.9], [1.22, 8.82, 10.9], [4.45, 7.86, 11.4], [3.11, 2.87, 11.4], [0.05, 5.19, 11.95], [2.47, 0.21, 11.95], [2.57, 5.25, 12.12], [4.99, 0.27, 12.12], [1.86, 7.89, 12.7], [0.66, 2.9, 12.7], [3.81, 3.84, 13.16], [3.75, 8.82, 13.16], [1.23, 6.13, 13.53], [1.29, 1.15, 13.53], [3.18, 2.08, 13.99], [4.37, 7.07, 13.99], [2.51, 4.75, 14.58], [0.01, 9.73, 14.58], [5.02, 4.75, 14.71], [2.53, 9.73, 14.71], [0.66, 2.08, 15.3], [1.86, 7.07, 15.3], [3.75, 6.13, 15.77], [3.81, 1.15, 15.77], [1.29, 3.84, 16.13], [1.23, 8.82, 16.13], [4.37, 7.89, 16.59], [3.18, 2.9, 16.59], [0.01, 5.22, 17.19], [2.51, 0.23, 17.19], [2.53, 5.22, 17.31], [5.02, 0.23, 17.31], [1.86, 7.89, 17.91], [0.66, 2.9, 17.91], [3.81, 3.84, 18.37], [3.75, 8.82, 18.37], [1.23, 6.13, 18.74], [1.29, 1.15, 18.74], [3.18, 2.08, 19.2], [4.37, 7.07, 19.2], [2.47, 4.73, 19.79], [0.05, 9.71, 19.78], [5.0, 4.76, 19.96], [2.57, 9.75, 19.96], [0.62, 2.1, 20.51], [1.89, 7.08, 20.52], [3.73, 6.1, 21.0], [3.83, 1.15, 21.0], [1.21, 3.86, 21.39], [1.28, 8.84, 21.33], [4.48, 7.83, 21.77], [3.04, 2.86, 21.77], [5.02, 5.21, 22.54], [2.53, 0.23, 22.53], [2.45, 5.23, 22.42], [0.06, 0.2, 22.4], [1.94, 7.91, 23.27], [0.49, 2.84, 23.23], [3.65, 3.77, 23.5], [3.88, 8.75, 23.49], [1.31, 6.22, 24.11], [1.24, 1.14, 24.05], [2.86, 2.26, 24.5], [4.5, 7.14, 24.5], [2.85, 5.02, 24.83], [4.55, 0.14, 24.75], [0.71, 3.68, 46.43], [3.92, 3.68, 46.72], [3.4, 5.34, 45.94], [1.43, 5.34, 45.84], [0.87, 5.34, 43.91], [3.94, 5.34, 43.97], [3.42, 3.67, 43.08], [1.43, 3.68, 43.06], [0.88, 3.67, 41.18], [3.94, 3.67, 41.17], [3.4, 5.33, 40.27], [1.42, 5.33, 40.27], [0.88, 5.33, 38.38], [3.94, 5.33, 38.37], [3.4, 3.67, 37.47], [1.42, 3.67, 37.48], [0.88, 3.67, 35.58], [3.94, 3.67, 35.58], [3.4, 5.33, 34.67], [1.42, 5.33, 34.68], [0.88, 5.33, 32.79], [3.94, 5.33, 32.78], [3.4, 3.67, 31.87], [1.42, 3.67, 31.88], [0.89, 3.67, 29.98], [3.95, 3.67, 30.01], [3.39, 2.0, 29.16], [1.42, 1.97, 29.12], [0.87, 5.34, 27.27], [3.95, 5.34, 27.32], [3.12, 3.7, 26.46], [1.19, 3.66, 26.41], [0.71, 7.0, 46.43], [3.92, 7.0, 46.72], [3.4, 8.66, 45.94], [1.43, 8.66, 45.84], [0.87, 8.66, 43.91], [3.94, 8.66, 43.97], [3.42, 7.0, 43.08], [1.43, 7.0, 43.06], [0.88, 6.99, 41.18], [3.94, 6.99, 41.17], [3.4, 8.65, 40.27], [1.42, 8.66, 40.27], [0.88, 8.65, 38.38], [3.94, 8.66, 38.37], [3.4, 6.99, 37.47], [1.42, 7.0, 37.48], [0.88, 6.99, 35.58], [3.94, 6.99, 35.58], [3.4, 8.65, 34.67], [1.42, 8.66, 34.68], [0.88, 8.65, 32.79], [3.94, 8.66, 32.78], [3.4, 6.99, 31.87], [1.42, 7.0, 31.88], [0.9, 7.06, 29.97], [3.96, 7.04, 30.01], [3.41, 5.36, 29.18], [1.43, 5.37, 29.14], [0.94, 8.67, 26.95], [4.01, 8.62, 27.15], [3.54, 6.89, 26.26], [1.54, 6.93, 26.1], [0.71, 0.35, 46.43], [3.92, 0.35, 46.72], [3.4, 2.02, 45.94], [1.43, 2.02, 45.84], [0.87, 2.01, 43.91], [3.94, 2.01, 43.97], [3.42, 0.35, 43.08], [1.43, 0.35, 43.06], [0.88, 0.35, 41.18], [3.94, 0.35, 41.17], [3.4, 2.01, 40.27], [1.42, 2.01, 40.27], [0.88, 2.01, 38.38], [3.94, 2.01, 38.37], [3.4, 0.35, 37.47], [1.42, 0.35, 37.48], [0.88, 0.35, 35.58], [3.94, 0.35, 35.58], [3.4, 2.01, 34.67], [1.42, 2.01, 34.68], [0.88, 2.01, 32.79], [3.94, 2.01, 32.78], [3.4, 0.35, 31.87], [1.42, 0.35, 31.88], [0.89, 0.29, 29.98], [3.95, 0.31, 29.98], [3.42, 8.65, 29.02], [1.43, 8.66, 28.92], [0.85, 2.0, 27.24], [3.92, 2.07, 27.28], [3.52, 0.43, 26.38], [1.59, 0.43, 26.08]], "largest_force_eV_per_A": 0.009}, "notes_on_the_results": {"warnings": ["HfO₂'s bare levels, and so the dipole, are those of its partly filled plane, and may be far from a real surface's. So may the line-up, where the crystals hardly bond."]}, "run_times": ["structure search with the learned potential PET-MAD and D3 (180 atoms): 468 s on 16 vCPUs (AMD EPYC).", "r²SCAN+rVV10 potentials and edges of a bulk crystal in our DFT code, 2 runs (4 to 24 atoms): 4 to 12 s each on 16 vCPUs (AMD EPYC, Intel Xeon).", "HSE06 band edges of a bulk crystal in our DFT code (24 atoms): 25 s on 60 vCPUs (AMD EPYC).", "HSE06 band edges of a bulk crystal in our DFT code (4 atoms): 13 s on 16 vCPUs (Intel Xeon).", "r²SCAN+rVV10 relaxation of a slab in our DFT code, 3 runs (84 to 180 atoms): 33 to 486 s each on 16 vCPUs (AMD EPYC).", "r²SCAN+rVV10 single point of a slab in our DFT code, 3 runs (84 to 180 atoms): 34 to 204 s each on 16 vCPUs (AMD EPYC)."]}